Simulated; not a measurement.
{"material": "Cmcm InPO₄(010) on Pnma Ca₂SiO₄(100)", "family": "junctions of semiconductors and insulators", "design": {"substrate": "Ca2SiO4", "film": "InPO4", "fit": 1}, "method": "One abrupt interface between two stoichiometric slabs in vacuum, at 0 K, with the film strained to the substrate. Indices are on the axes of each space group's standard setting. Each crystal was relaxed beforehand in r²SCAN+rVV10 in VASP. The learned potential PET-MAD ranked its faces and endings, and with D3 chose the arrangement, and but for magnetic metals and some other magnets set the film's thinning and inner displacements and each slab's far face, which DFT holds as they are. r²SCAN+rVV10 in our DFT code (PAW, 480 eV, dipole correction) relaxed up to 6 Å on each side of the interface, and the same atoms of each slab alone, for up to three pairs of endings. The values are those of the pair with the highest work of separation less the cost of its two cuts, which is the potential's less what the bare slabs gain in DFT. Band edges are those of the unstrained bulk crystals in HSE06, plus any spin–orbit shift from r²SCAN in VASP, lined up by the atoms' potentials in each slab's middle, and followed to the interface along any field there.", "check_against_measurements": {"summary": "The valence offsets were compared with published measurements on 103 pairs, whatever face was measured, and the conduction offsets on 40, many of them derived from measured gaps. They were 0.91 and 0.93 eV off (root mean square). Half of the valence offsets were within 0.38 eV, but 19 missed by over 1 eV, and the worst by 3.9 eV. Sorted afterwards, those with a face that is said to be made neutral by a partly filled plane, or with a warning of a field, did no better than predicting no change, and those with a gap of over 6 eV were about 1.2 eV off. The work and the dipole are unchecked. About a fifth of the library was added after this comparison: most of its magnets, ordered alloys and semimetals, every crystal of over 24 atoms, and those with Pr, Nd or a noble gas.", "properties": {"valence offset": {"bar": "missed, with a mean error in a change of 0.92 eV, against a bar of 0.35 and 1.76 for predicting no change", "least_change_taken_as_resolved": "0.95 eV"}, "conduction offset": {"bar": "missed, with a mean error in a change of 0.70 eV, against a bar of 0.35 and 1.42 for predicting no change", "least_change_taken_as_resolved": "0.95 eV"}}}, "warnings": ["Only those faces of Ca₂SiO₄ that have small cells were tried, so it may have one of lower energy.", "Nothing tests how far the two crystals would react in time, or whether this interface could be grown. Other faces, endings or oxygen contents can give very different values."], "caution": "Some of these results are doubtful; see the notes after them.", "substrate": {"formula": "Ca2SiO4", "space_group": "Pnma", "lattice_lengths_A": [11.174, 6.745, 5.072], "face": "(100)", "cells_in_the_ending": 1, "outer_planes_before_relaxing": "Ca, O₂ at 0.6 Å, SiO at 1.4 Å, O at 2.0 Å", "on_the_relaxed_bare_face": "each element's outermost atom lies at a depth of 0.0 Å for Ca, 0.3 Å for O and 1.0 Å for Si", "hse06_gap_eV": 5.93, "r2scan_rvv10_gap_without_spin_orbit_coupling_eV": 4.7, "spin_orbit_coupling_included": false, "bare_ionisation_energy_eV": 5.47, "bare_electron_affinity_eV": -0.46}, "film": {"formula": "InPO4", "space_group": "Cmcm", "lattice_lengths_A": [5.329, 7.944, 6.783], "face": "(010)", "cells_in_the_ending": 1, "outer_planes_before_relaxing": "O₂, P at 0.8 Å, In₂O₂ at 1.8 Å, O₂ at 2.2 Å", "on_the_relaxed_bare_face": "each element's outermost atom lies at a depth of 0.0 Å for O, 0.6 Å for P and 1.6 Å for In", "note": "The lattice lengths are the unstrained crystal's, and the bare levels the strained film's.", "hse06_gap_eV": 4.53, "r2scan_rvv10_gap_without_spin_orbit_coupling_eV": 3.34, "spin_orbit_coupling_included": true, "bare_ionisation_energy_eV": 9.08, "bare_electron_affinity_eV": 4.55}, "fit": "1 cell of InPO₄(010) on 1 of Ca₂SiO₄(100), with [100] along [001], in 34.2 Å² and 116 atoms; the film is strained by −0.6% and −4.8% in the plane and +2.6% along its normal", "values": {"valence_offset_eV": -1.19, "conduction_offset_eV": -2.59, "work_of_separation_J_per_m2": 1.3, "shortest_distance_across_A": 2.21, "interface_dipole_eV": 2.42, "alignment": "staggered (type II), with the lower conduction edge in InPO₄ and the higher valence edge in Ca₂SiO₄"}, "standard_errors": {}, "definitions": {"valence_offset_eV": "The film's valence edge less the substrate's.", "conduction_offset_eV": "The film's conduction edge less the substrate's.", "work_of_separation_J_per_m2": "The energy to part the interface into two relaxed slabs, with the film still strained.", "shortest_distance_across_A": "The shortest distance between an atom of the substrate and one of the film.", "interface_dipole_eV": "How far joining raises the film's levels against the substrate's, from where a common vacuum level puts them."}, "search": ["the learned potential PET-MAD, with D3's dispersion, relaxed 32 placings, and has a work of separation of 1.35 J/m² for this one", "Ca₂SiO₄ ends, before relaxing and in one cell of its face, in Ca, O₂ at 0.6 Å, SiO at 1.4 Å, O at 2.0 Å", "InPO₄ ends, before relaxing and in one cell of its face, in O₂, P at 0.8 Å, In₂O₂ at 1.8 Å, O₂ at 2.2 Å"], "other_endings": [], "bonding": "shortest distance across 2.21 Å (In–O, the film's atom first); contacts within 1.17 times their covalent radii and 0.7 Å of both atoms' shortest: In–O 5.8 per nm² at 2.21 Å, O–Ca 14.6 per nm² at 2.44–2.68 Å, In–Si 2.9 per nm² at 2.87 Å, P–Ca 2.9 per nm² at 2.90 Å", "structure": {"cell_A": [[5.072, 0.0, 0.0], [0.0, 6.745, 0.0], [0.0, 0.0, 56.0]], "symbols": "Ca O O Si O O Ca Ca O O Si O O Ca Ca O O Si O O Ca Ca O O Si O O Ca Ca O O Si O O Ca Ca O O Si O O Ca Ca O O Si O O Ca Ca O O Si O O Ca O O P O O In In O O P O O O O P O O In In O O P O O O O P O O In In O O P O O O O P O O In In O O P O O O O P O O In In O O P O O", "substrate_atoms": 56, "positions_from_the_learned_potential_A": [[2.29, 5.06, 7.19], [1.53, 0.31, 7.55], [1.53, 3.06, 7.55], [2.11, 1.69, 8.25], [3.71, 1.69, 8.45], [3.59, 5.06, 8.89], [5.02, 3.32, 9.32], [5.02, 0.05, 9.32], [1.41, 1.69, 9.77], [1.28, 5.06, 10.28], [2.89, 5.06, 10.41], [3.54, 6.36, 11.14], [3.54, 3.75, 11.14], [2.57, 1.69, 11.71], [0.05, 5.06, 12.41], [1.03, 0.37, 13.04], [1.03, 3.0, 13.04], [0.37, 1.69, 13.78], [3.81, 1.69, 13.82], [4.05, 5.06, 14.42], [2.54, 3.37, 14.86], [2.54, 0.0, 14.86], [1.03, 1.69, 15.3], [1.26, 5.06, 15.9], [4.71, 5.06, 15.94], [4.04, 6.37, 16.68], [4.04, 3.74, 16.68], [5.02, 1.69, 17.31], [2.48, 5.06, 18.0], [1.51, 0.37, 18.63], [1.51, 3.0, 18.63], [2.17, 1.69, 19.37], [3.8, 1.69, 19.41], [3.56, 5.06, 20.01], [0.0, 3.37, 20.45], [0.0, 0.0, 20.45], [1.51, 1.69, 20.89], [1.28, 5.06, 21.49], [2.9, 5.06, 21.53], [3.56, 6.37, 22.27], [3.56, 3.74, 22.27], [2.59, 1.69, 22.9], [0.04, 5.12, 23.65], [0.98, 0.44, 24.07], [1.01, 3.06, 24.08], [0.34, 1.74, 24.8], [3.79, 1.75, 24.91], [4.1, 5.05, 25.89], [2.51, 3.44, 25.9], [2.7, 0.2, 26.35], [0.95, 1.8, 26.3], [1.47, 5.2, 26.68], [5.04, 5.2, 27.21], [4.59, 6.56, 28.03], [4.88, 4.15, 28.46], [0.03, 1.98, 28.26], [3.49, 5.49, 48.81], [3.49, 2.89, 48.8], [3.0, 4.19, 48.19], [1.42, 4.19, 47.94], [3.73, 4.19, 46.78], [0.03, 5.84, 47.21], [0.03, 2.55, 47.21], [3.91, 0.82, 46.98], [1.41, 0.82, 47.0], [2.66, 0.82, 46.03], [2.72, 6.29, 45.23], [2.72, 2.09, 45.23], [0.29, 5.49, 45.15], [0.29, 2.89, 45.15], [0.26, 4.19, 44.39], [4.11, 4.19, 43.43], [1.48, 4.19, 43.43], [2.79, 5.88, 43.16], [2.8, 2.51, 43.15], [1.48, 0.82, 42.88], [4.11, 0.82, 42.88], [0.26, 0.82, 41.92], [0.26, 6.27, 41.15], [0.26, 2.11, 41.14], [2.79, 5.48, 41.09], [2.8, 2.9, 41.09], [2.8, 4.19, 40.31], [1.57, 4.19, 39.35], [4.02, 4.19, 39.35], [0.26, 5.88, 39.08], [0.26, 2.51, 39.08], [4.02, 0.82, 38.81], [1.57, 0.82, 38.81], [2.79, 0.82, 37.85], [2.79, 6.27, 37.07], [2.79, 2.11, 37.07], [0.26, 5.48, 37.02], [0.26, 2.9, 37.01], [0.26, 4.19, 36.24], [4.11, 4.19, 35.28], [1.48, 4.19, 35.28], [2.79, 5.88, 35.01], [2.8, 2.51, 35.01], [1.48, 0.82, 34.73], [4.11, 0.82, 34.73], [0.26, 1.03, 33.8], [0.22, 0.28, 32.51], [0.27, 2.55, 33.54], [2.74, 5.62, 32.94], [2.81, 3.06, 32.8], [2.5, 4.41, 32.08], [1.08, 4.42, 31.47], [3.58, 4.37, 30.92], [5.0, 5.72, 30.04], [4.83, 2.65, 31.56], [3.82, 1.16, 30.4], [1.37, 2.07, 30.29], [2.43, 1.16, 29.67], [1.91, 6.46, 29.68], [2.67, 1.71, 28.26]], "relaxed_positions_A": [[2.29, 5.06, 7.19], [1.53, 0.31, 7.55], [1.53, 3.06, 7.55], [2.11, 1.69, 8.25], [3.71, 1.69, 8.45], [3.59, 5.06, 8.89], [5.02, 3.32, 9.32], [5.02, 0.05, 9.32], [1.41, 1.69, 9.77], [1.28, 5.06, 10.28], [2.89, 5.06, 10.41], [3.54, 6.36, 11.14], [3.54, 3.75, 11.14], [2.57, 1.69, 11.71], [0.05, 5.06, 12.41], [1.03, 0.37, 13.04], [1.03, 3.0, 13.04], [0.37, 1.69, 13.78], [3.81, 1.69, 13.82], [4.05, 5.06, 14.42], [2.54, 3.37, 14.86], [2.54, 0.0, 14.86], [1.03, 1.69, 15.3], [1.26, 5.06, 15.9], [4.71, 5.06, 15.94], [4.04, 6.37, 16.68], [4.04, 3.74, 16.68], [5.02, 1.69, 17.31], [2.48, 5.06, 18.0], [1.51, 0.37, 18.63], [1.51, 3.0, 18.63], [2.17, 1.69, 19.37], [3.8, 1.69, 19.41], [3.56, 5.06, 20.01], [0.0, 3.37, 20.45], [0.0, 0.0, 20.45], [1.51, 1.69, 20.89], [1.28, 5.06, 21.49], [2.9, 5.06, 21.53], [3.56, 6.37, 22.27], [3.56, 3.74, 22.27], [2.59, 1.69, 22.9], [0.05, 5.13, 23.62], [1.0, 0.43, 24.13], [1.01, 3.06, 24.08], [0.35, 1.75, 24.82], [3.8, 1.75, 24.94], [4.11, 5.07, 25.9], [2.51, 3.48, 25.86], [2.69, 0.21, 26.35], [0.97, 1.84, 26.32], [1.49, 5.19, 26.75], [5.04, 5.21, 27.23], [4.59, 6.57, 28.05], [4.85, 4.16, 28.49], [0.04, 2.0, 28.27], [3.48, 5.47, 48.82], [3.48, 2.87, 48.82], [2.98, 4.17, 48.2], [1.4, 4.17, 47.95], [3.72, 4.18, 46.8], [0.02, 5.82, 47.23], [0.01, 2.53, 47.23], [3.89, 0.8, 47.0], [1.39, 0.8, 47.02], [2.65, 0.8, 46.05], [2.71, 6.28, 45.25], [2.7, 2.07, 45.25], [0.28, 5.47, 45.17], [0.28, 2.88, 45.17], [0.25, 4.17, 44.4], [4.09, 4.17, 43.45], [1.47, 4.17, 43.45], [2.78, 5.86, 43.17], [2.78, 2.49, 43.17], [1.47, 0.8, 42.9], [4.09, 0.8, 42.9], [0.24, 0.8, 41.94], [0.24, 6.25, 41.17], [0.24, 2.09, 41.16], [2.78, 5.46, 41.11], [2.78, 2.88, 41.11], [2.78, 4.17, 40.33], [1.56, 4.17, 39.37], [4.01, 4.17, 39.37], [0.24, 5.86, 39.1], [0.25, 2.49, 39.1], [4.01, 0.8, 38.83], [1.56, 0.8, 38.83], [2.78, 0.8, 37.87], [2.78, 6.25, 37.09], [2.78, 2.09, 37.09], [0.24, 5.46, 37.04], [0.25, 2.88, 37.03], [0.25, 4.17, 36.26], [4.09, 4.17, 35.3], [1.47, 4.17, 35.3], [2.78, 5.86, 35.03], [2.78, 2.49, 35.02], [1.47, 0.8, 34.75], [4.09, 0.8, 34.75], [0.25, 1.0, 33.81], [0.21, 0.21, 32.55], [0.25, 2.51, 33.53], [2.72, 5.6, 32.97], [2.79, 3.05, 32.83], [2.49, 4.39, 32.1], [1.06, 4.41, 31.5], [3.56, 4.36, 30.95], [4.98, 5.72, 30.05], [4.81, 2.65, 31.57], [3.81, 1.14, 30.44], [1.36, 2.05, 30.34], [2.41, 1.13, 29.71], [1.9, 6.44, 29.74], [2.65, 1.68, 28.3]], "largest_force_eV_per_A": 0.05}, "notes_on_the_results": {"warnings": ["The joined cell has rearranged, moving an atom of O in InPO₄ by 1.3 Å, and another search could end elsewhere."]}, "run_times": ["structure search with the learned potential PET-MAD and D3 (116 atoms): 469 s on 16 vCPUs (AMD EPYC).", "r²SCAN+rVV10 potentials and edges of a bulk crystal in our DFT code, 2 runs (12 to 28 atoms): 8 to 15 s each on 16 vCPUs (AMD EPYC).", "HSE06 band edges of a bulk crystal in our DFT code (28 atoms): 21 s on 60 vCPUs (AMD EPYC).", "HSE06 band edges of a bulk crystal in our DFT code (12 atoms): 18 s on 16 vCPUs (AMD EPYC).", "r²SCAN+rVV10 relaxation of a slab in our DFT code, 3 runs (56 to 116 atoms): 69 to 1,479 s each on 16 vCPUs (Intel Xeon).", "r²SCAN+rVV10 single point of a slab in our DFT code, 3 runs (56 to 116 atoms): 34 to 169 s each on 16 vCPUs (Intel Xeon)."]}